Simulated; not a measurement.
{"formula": "Ag13Al5", "space_group": "Pm", "property": "Bader charges", "method": {"name": "r²SCAN, with Bader's analysis of the density", "program": "our DFT code", "known_error": "In our tests on over 100 crystals, our DFT code's and VASP's mean charges of an element differed by 0.01 e in the median, and by about 0.3 e at most, in perchlorates, where our DFT code's match a calculation with all the electrons."}, "notes": ["Sites are numbered by element in the order of the structure's list, and are given only where an element's atoms differ by 0.05 e or more.", "A Bader charge is not an oxidation state: in a salt it's usually smaller, and in an alloy it also counts how the atoms share the space.", "Our own script averages the atoms' charges, and gives any maximum of the density on a bond between two like atoms of a non-metal or metalloid to those atoms.", "Electrons between the atoms, as in an electride, count as an atom's unless the density has a maximum there."], "values": {"mean_charges_e": {"Ag": -0.39, "Al": 1.01}, "charges_of_unlike_sites_e": {"Ag1": -0.53, "Ag2": -0.43, "Ag3": -0.55, "Ag4": -0.04, "Ag5": -0.53, "Ag6": -0.46, "Ag7": -0.45, "Ag8": -0.28, "Ag9": -0.39, "Ag10": -0.29, "Ag11": -0.41, "Ag12": -0.26, "Ag13": -0.4, "Al1": 0.94, "Al2": 0.95, "Al3": 0.96, "Al4": 1.09, "Al5": 1.1}, "mean_basin_volumes_Å3": {"Ag": 18.6, "Al": 11.4}}, "structure": {"cell": {"a": 7.737, "b": 2.887, "c": 13.378, "beta": 89.99}, "sites": [["Ag", "1a", 0, 0, 0], ["Ag", "1a", 0.0017, 0, 0.3017], ["Ag", "1a", 0.0512, 0, 0.6547], ["Ag", "1a", 0.3556, 0, 0.3185], ["Ag", "1a", 0.5006, 0, 0.8013], ["Ag", "1a", 0.5078, 0, 0.5058], ["Ag", "1a", 0.5587, 0, 0.1479], ["Ag", "1b", 0.1635, 0.5, 0.474], ["Ag", "1b", 0.1698, 0.5, 0.8358], ["Ag", "1b", 0.217, 0.5, 0.1453], ["Ag", "1b", 0.6695, 0.5, 0.9663], ["Ag", "1b", 0.6797, 0.5, 0.3365], ["Ag", "1b", 0.7209, 0.5, 0.6538], ["Al", "1a", 0.3533, 0, 0.9856], ["Al", "1a", 0.8513, 0, 0.8187], ["Al", "1a", 0.8537, 0, 0.4853], ["Al", "1b", 0.3514, 0.5, 0.6504], ["Al", "1b", 0.8553, 0.5, 0.1528]], "relaxed_in": "r²SCAN", "starting_structure": "a guess, made by putting other elements into another crystal's structure, and relaxing or resizing it with learned potentials"}, "ground_state": {"method": "r²SCAN", "program": "our DFT code", "energy_above_hull_meV_per_atom": 14, "magnetic_order": "none"}, "run_times": {"this_property": ["Our DFT code, r²SCAN single point with Bader charges (18 atoms, 300 k-points): 50 s on 16 vCPUs (Intel Xeon)."]}}